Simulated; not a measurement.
{"material": "P-3m1 Nd₂O₂Se(0001) on P-6m2 InSe(0001)", "family": "junctions of semiconductors and insulators", "design": {"substrate": "InSe P-6m2", "film": "Nd2O2Se", "fit": 1}, "method": "One abrupt interface between two stoichiometric slabs in vacuum, at 0 K, with the film strained to the substrate. Indices are on the axes of each space group's standard setting. Each crystal was relaxed beforehand in r²SCAN+rVV10 in VASP. The learned potential PET-MAD ranked its faces and endings, and with D3 chose the arrangement, and but for magnetic metals and some other magnets set the film's thinning and inner displacements and each slab's far face, which DFT holds as they are. r²SCAN+rVV10 in our DFT code (PAW, 480 eV, dipole correction) relaxed up to 6 Å on each side of the interface, and the same atoms of each slab alone, for up to three pairs of endings. The values are those of the pair with the highest work of separation less the cost of its two cuts, which is the potential's less what the bare slabs gain in DFT. Band edges are those of the unstrained bulk crystals in HSE06, plus any spin–orbit shift from r²SCAN in VASP, lined up by the atoms' potentials in each slab's middle, and followed to the interface along any field there.", "check_against_measurements": {"summary": "The valence offsets were compared with published measurements on 103 pairs, whatever face was measured, and the conduction offsets on 40, many of them derived from measured gaps. They were 0.91 and 0.93 eV off (root mean square). Half of the valence offsets were within 0.38 eV, but 19 missed by over 1 eV, and the worst by 3.9 eV. Sorted afterwards, those with a face that is said to be made neutral by a partly filled plane, or with a warning of a field, did no better than predicting no change, and those with a gap of over 6 eV were about 1.2 eV off. The work and the dipole are unchecked. About a fifth of the library was added after this comparison: most of its magnets, ordered alloys and semimetals, every crystal of over 24 atoms, and those with Pr, Nd or a noble gas.", "properties": {"valence offset": {"bar": "missed, with a mean error in a change of 0.92 eV, against a bar of 0.35 and 1.76 for predicting no change", "least_change_taken_as_resolved": "0.95 eV"}, "conduction offset": {"bar": "missed, with a mean error in a change of 0.70 eV, against a bar of 0.35 and 1.42 for predicting no change", "least_change_taken_as_resolved": "0.95 eV"}}}, "warnings": ["The 4f electrons of Nd are held in the core, as for a trivalent atom, by pslibrary's PAW files with an added f projector that was set by agreement with VASP.", "In real Nd₂O₂Se, 4f levels can lie inside this gap, which may then be narrower, and neither code has them.", "Nothing tests how far the two crystals would react in time, or whether this interface could be grown. Other faces, endings or oxygen contents can give very different values."], "caution": "Some of these results are doubtful; see the notes after them.", "substrate": {"formula": "InSe", "space_group": "P-6m2", "lattice_lengths_A": [4.026, 4.026, 16.891], "face": "(0001)", "cells_in_the_ending": 1, "outer_planes_before_relaxing": "Se, In at 1.3 Å", "on_the_relaxed_bare_face": "each element's outermost atom lies at a depth of 0.0 Å for Se and 1.3 Å for In", "hse06_gap_eV": 1.1, "r2scan_rvv10_gap_without_spin_orbit_coupling_eV": 0.79, "spin_orbit_coupling_included": true, "bare_ionisation_energy_eV": 5.66, "bare_electron_affinity_eV": 4.56}, "film": {"formula": "Nd2O2Se", "space_group": "P-3m1", "lattice_lengths_A": [3.991, 3.991, 7.023], "face": "(0001)", "cells_in_the_ending": 1, "outer_planes_before_relaxing": "O, Nd at 0.6 Å, Se at 2.6 Å", "on_the_relaxed_bare_face": "each element's outermost atom lies at a depth of 0.0 Å for O, 0.6 Å for Nd and 2.6 Å for Se", "note": "The lattice lengths are the unstrained crystal's, and the bare levels the strained film's.", "hse06_gap_eV": 2.98, "r2scan_rvv10_gap_without_spin_orbit_coupling_eV": 2.46, "spin_orbit_coupling_included": true, "bare_ionisation_energy_eV": 4.84, "bare_electron_affinity_eV": 1.86}, "fit": "1 cell of Nd₂O₂Se(0001) on 1 of InSe(0001), with [2-1-10] along [11-20], in 14.0 Å² and 31 atoms; the film is strained by +0.9% and +0.9% in the plane and −0.7% along its normal", "values": {"valence_offset_eV": 1.02, "conduction_offset_eV": 2.9, "work_of_separation_J_per_m2": 0.45, "shortest_distance_across_A": 3.34, "interface_dipole_eV": 0.2, "alignment": "staggered (type II), with the lower conduction edge in InSe and the higher valence edge in Nd₂O₂Se"}, "standard_errors": {"valence_offset_eV": 0.2, "conduction_offset_eV": 0.2, "interface_dipole_eV": 0.2}, "definitions": {"valence_offset_eV": "The film's valence edge less the substrate's.", "conduction_offset_eV": "The film's conduction edge less the substrate's.", "work_of_separation_J_per_m2": "The energy to part the interface into two relaxed slabs, with the film still strained.", "shortest_distance_across_A": "The shortest distance between an atom of the substrate and one of the film.", "interface_dipole_eV": "How far joining raises the film's levels against the substrate's, from where a common vacuum level puts them.", "standard_errors": "Rough allowances for tied endings, a field in a slab, charge in r²SCAN's bands or a semimetal's gap on the k-mesh. They aren't statistical, and leave out the method's own error."}, "search": ["the learned potential PET-MAD, with D3's dispersion, relaxed 32 placings, and has a work of separation of 0.58 J/m² for this one", "InSe ends, before relaxing and in one cell of its face, in Se, In at 1.3 Å", "Nd₂O₂Se ends, before relaxing and in one cell of its face, in O, Nd at 0.6 Å, Se at 2.6 Å", "the potential has no spin, and was given La in place of Nd"], "other_endings": [], "bonding": "shortest distance across 3.34 Å (Nd–Se, the film's atom first); contacts within 1.17 times their covalent radii and 0.7 Å of both atoms' shortest: Nd–Se 7.1 per nm² at 3.34 Å", "structure": {"cell_A": [[4.026, 0.0, 0.0], [-2.013, 3.487, 0.0], [0.0, 0.0, 67.2]], "symbols": "Se In In Se Se In In Se Se In In Se Se In In Se O Nd Se Nd O O Nd Se Nd O O Nd Se Nd O", "substrate_atoms": 16, "positions_from_the_learned_potential_A": [[0.0, 0.01, 7.13], [0.0, 2.33, 8.4], [0.0, 2.32, 11.19], [0.0, 0.0, 12.46], [2.01, 1.16, 15.58], [0.0, 0.0, 16.85], [0.0, 0.0, 19.64], [2.01, 1.16, 20.91], [0.0, 0.0, 24.03], [0.0, 2.32, 25.29], [0.0, 2.32, 28.08], [0.0, 0.0, 29.35], [2.01, 1.16, 32.47], [2.01, 3.49, 33.72], [-2.01, 3.48, 36.52], [2.02, 1.15, 37.79], [2.01, 1.16, 60.07], [4.02, 0.0, 59.51], [-0.0, 2.33, 57.41], [2.01, 1.16, 55.32], [0.0, 0.0, 54.72], [2.01, 1.16, 52.96], [0.0, 0.0, 52.37], [0.0, 2.33, 50.36], [2.01, 1.16, 48.35], [0.0, 0.0, 47.75], [2.01, 1.16, 45.99], [4.02, 0.0, 45.32], [-0.0, 2.33, 43.27], [2.01, 1.17, 41.13], [-2.01, 3.48, 40.64]], "relaxed_positions_A": [[0.0, 0.01, 7.13], [0.0, 2.33, 8.4], [0.0, 2.32, 11.19], [0.0, 0.0, 12.46], [2.01, 1.16, 15.58], [0.0, 0.0, 16.85], [0.0, 0.0, 19.64], [2.01, 1.16, 20.91], [0.0, 0.0, 24.03], [0.0, 2.32, 25.29], [0.0, 2.32, 28.08], [0.0, 0.0, 29.35], [2.01, 1.16, 32.47], [2.01, 3.49, 33.74], [-2.01, 3.49, 36.54], [2.01, 1.16, 37.79], [2.01, 1.16, 59.84], [4.02, 0.0, 59.28], [-0.0, 2.33, 57.18], [2.01, 1.16, 55.09], [-0.0, 0.0, 54.49], [2.01, 1.16, 52.73], [-0.0, 0.0, 52.14], [-0.0, 2.33, 50.13], [2.01, 1.16, 48.12], [-0.0, 0.0, 47.52], [2.01, 1.16, 45.76], [4.03, 0.0, 45.16], [-0.0, 2.33, 43.15], [2.01, 1.16, 41.13], [-2.01, 3.49, 40.57]], "largest_force_eV_per_A": 0.027}, "notes_on_the_results": {"warnings": ["In r²SCAN's narrower gaps the two crystals' bands overlap, so charge that passes between them may make the offsets too small."]}, "run_times": ["structure search with the learned potential PET-MAD and D3 (31 atoms): 93 s on 16 vCPUs (AMD EPYC).", "r²SCAN+rVV10 potentials and edges of a bulk crystal in our DFT code, 2 runs (5 to 8 atoms): 5 to 7 s each on 16 vCPUs (AMD EPYC).", "HSE06 band edges of a bulk crystal in our DFT code (8 atoms): 10 s on 16 vCPUs (AMD EPYC).", "HSE06 band edges of a bulk crystal in our DFT code (5 atoms): 28 s on 16 vCPUs (AMD EPYC).", "r²SCAN+rVV10 relaxation of a slab in our DFT code, 3 runs (15 to 31 atoms): 30 to 229 s each on 16 vCPUs (Intel Xeon).", "r²SCAN+rVV10 single point of a slab in our DFT code, 3 runs (15 to 31 atoms): 16 to 51 s each on 16 vCPUs (Intel Xeon)."]}